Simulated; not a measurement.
{"material": "amorphous Si₉₀Sr₁₀ oxynitride with 17% N", "family": "silicate, aluminate and oxynitride glasses", "design": {"Al": 0, "Mg": 0, "Sr": 10, "La": 0, "Y": 0, "Sc": 0, "Ta": 0, "Ti": 0, "nitrogen": 17}, "nominal_atomic_percent": {"Si": 32.71, "Sr": 3.63, "O": 52.83, "N": 10.82}, "method": "One small cell of this glass, which a learned potential quenched from the melt. r²SCAN in the DFT code relaxed the atoms without spin, in a cell whose volume the potential had set, and HSE06 was run on the result. A gap lies between a cell's highest filled and lowest empty levels at Γ, so tail and defect states count. The formation energy is from the elements' crystals and O₂ and N₂ molecules, with no correction. The quench is many orders of magnitude faster than any real melt's, and the glass has no hydrogen or pores, so a deposited film may be denser or lighter. This composition may crystallise, unmix or lose nitrogen when it is really melted.", "check_against_measurements": "None of these values has been checked against measurements.", "atoms_in_the_cell": {"N": 8, "O": 42, "Si": 26, "Sr": 2}, "shows_crystalline_order": false, "formation_energy_ev_per_atom": -2.576, "r2scan_gap_ev": 3.24, "hse06_gap_ev": 4.106, "relaxation": {"converged": true, "steps": 6, "energy_change_ev": -0.097, "largest_force_left_ev_per_angstrom": 0.04}, "structure_from_the_learned_potential": {"cubic_cell_side_angstrom": 10.295, "positions_angstrom": {"N": [[9.956, 4.105, 10.283], [7.255, 3.735, 0.501], [6.91, 7.699, 4.367], [9.181, 1.483, 0.533], [5.221, 4.866, 4.443], [2.724, 4.522, 5.63], [3.992, 5.93, 7.172], [9.082, 7.429, 7.929]], "O": [[0.143, 0.248, 4.071], [3.44, 0.539, 2.192], [0.609, 8.959, 6.143], [3.144, 5.948, 2.968], [1.62, 2.202, 6.522], [7.037, 0.768, 10.073], [9.636, 3.046, 7.581], [0.872, 7.715, 9.767], [4.239, 8.167, 3.732], [9.385, 7.056, 5.286], [1.675, 4.354, 8.086], [4.926, 0.764, 7.815], [1.234, 6.607, 6.886], [7.327, 5.922, 6.32], [0.127, 4.932, 2.536], [1.577, 8.134, 3.793], [3.544, 7.343, 9.386], [9.083, 2.561, 3.302], [5.575, 6.528, 2.22], [8.729, 1.497, 5.718], [7.789, 5.149, 8.663], [2.688, 10.174, 4.83], [8.843, 6.445, 0.213], [5.127, 0.675, 4.156], [8.381, 5.054, 4.099], [2.828, 2.322, 4.135], [6.477, 1.638, 2.007], [6.04, 9.272, 2.271], [7.086, 2.368, 7.657], [5.1, 2.766, 9.512], [4.896, 3.358, 6.821], [7.805, 0.286, 3.71], [1.36, 2.976, 1.27], [8.895, 0.548, 8.158], [8.93, 9.057, 10.119], [5.196, 5.35, 9.682], [0.436, 3.688, 4.784], [1.93, 5.619, 0.567], [2.712, 8.011, 1.43], [1.071, 1.968, 9.156], [6.149, 7.267, 8.234], [4.755, 4.152, 1.664]], "Si": [[8.59, 0.272, 9.723], [9.08, 1.161, 4.188], [5.461, 2.276, 7.902], [6.343, 0.394, 3.061], [4.689, 5.264, 2.923], [10.214, 7.521, 6.573], [2.258, 7.147, 0.118], [5.815, 7.839, 3.155], [4.437, 4.643, 5.873], [0.856, 4.557, 1.146], [9.614, 4.092, 3.688], [4.724, 6.446, 8.616], [8.55, 1.878, 7.254], [1.204, 9.458, 4.708], [5.534, 4.029, 0.235], [1.916, 3.14, 5.19], [0.951, 2.91, 7.824], [8.455, 4.857, 10.107], [2.322, 5.423, 6.999], [3.471, 0.878, 3.723], [2.887, 7.549, 3.003], [7.9, 6.448, 4.876], [0.228, 2.475, 0.17], [9.539, 7.637, 9.596], [7.533, 2.05, 0.816], [7.594, 6.489, 7.786]], "Sr": [[5.003, 9.127, 6.08], [4.543, 0.232, 0.152]]}}, "structure_relaxed_by_dft": {"cubic_cell_side_angstrom": 10.295, "positions_angstrom": {"N": [[9.958, 4.105, 10.287], [7.262, 3.731, 0.486], [6.898, 7.683, 4.352], [9.193, 1.486, 0.515], [5.226, 4.818, 4.424], [2.722, 4.521, 5.623], [4.004, 5.897, 7.167], [9.096, 7.419, 7.94]], "O": [[0.14, 0.258, 4.074], [3.381, 0.561, 2.175], [0.619, 8.972, 6.144], [3.151, 5.948, 2.985], [1.624, 2.207, 6.527], [7.046, 0.763, 10.067], [9.643, 3.037, 7.612], [0.875, 7.699, 9.779], [4.251, 8.178, 3.713], [9.407, 7.067, 5.276], [1.664, 4.357, 8.081], [4.931, 0.766, 7.803], [1.246, 6.618, 6.895], [7.343, 5.952, 6.317], [0.124, 4.925, 2.548], [1.587, 8.151, 3.793], [3.525, 7.294, 9.38], [9.077, 2.565, 3.312], [5.569, 6.523, 2.209], [8.737, 1.49, 5.736], [7.775, 5.143, 8.659], [2.695, 10.193, 4.829], [8.837, 6.441, 0.222], [5.113, 0.7, 4.135], [8.38, 5.065, 4.097], [2.8, 2.33, 4.117], [6.478, 1.64, 1.992], [6.037, 9.286, 2.266], [7.091, 2.369, 7.677], [5.098, 2.746, 9.525], [4.886, 3.352, 6.842], [7.794, 0.294, 3.723], [1.365, 2.973, 1.272], [8.903, 0.537, 8.162], [8.943, 9.053, 10.127], [5.208, 5.333, 9.683], [0.416, 3.679, 4.806], [1.933, 5.601, 0.586], [2.7, 7.997, 1.43], [1.092, 1.963, 9.166], [6.142, 7.255, 8.249], [4.758, 4.135, 1.664]], "Si": [[8.588, 0.267, 9.722], [9.071, 1.167, 4.199], [5.467, 2.277, 7.899], [6.34, 0.403, 3.049], [4.698, 5.255, 2.926], [10.227, 7.524, 6.571], [2.259, 7.123, 0.136], [5.821, 7.839, 3.131], [4.444, 4.618, 5.852], [0.857, 4.548, 1.166], [9.607, 4.098, 3.705], [4.723, 6.416, 8.606], [8.56, 1.882, 7.275], [1.211, 9.47, 4.704], [5.529, 4.014, 0.239], [1.904, 3.143, 5.188], [0.962, 2.908, 7.832], [8.456, 4.85, 10.095], [2.324, 5.417, 6.991], [3.457, 0.901, 3.699], [2.894, 7.55, 3.009], [7.913, 6.464, 4.867], [0.237, 2.486, 0.17], [9.543, 7.623, 9.613], [7.546, 2.049, 0.804], [7.595, 6.491, 7.786]], "Sr": [[4.971, 9.211, 6.059], [4.501, 0.326, 0.137]]}}, "run_times": ["a learned potential's quench at 7 K/ps in LAMMPS, 4 melts to a run, 4 runs (396 to 404 atoms): 3,288 to 3,338 s each on 4 vCPUs (Intel Xeon).", "a learned potential's quench of 6 small cells in LAMMPS (77 atoms): 180 s on 4 vCPUs (Intel Xeon).", "r²SCAN relaxation, 6 runs (77 to 82 atoms): 15 to 201 s each on 16 vCPUs (AMD EPYC, Intel Xeon).", "r²SCAN single point, 6 runs (77 to 82 atoms): 6 to 22 s each on 16 vCPUs (AMD EPYC, Intel Xeon).", "HSE06 single point, 6 runs (77 to 82 atoms): 11 to 36 s each on 16 vCPUs (AMD EPYC, Intel Xeon)."]}